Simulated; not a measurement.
{"material": "C2/c Y₂GeO₅(10-1) on R-3m SrNiF₆(10-10)", "family": "junctions of semiconductors and insulators", "design": {"substrate": "SrNiF6", "film": "Y2GeO5", "fit": 1}, "method": "One abrupt interface between two stoichiometric slabs in vacuum, at 0 K, with the film strained to the substrate. Indices are on the axes of each space group's standard setting. Each crystal was relaxed beforehand in r²SCAN+rVV10 in VASP. The learned potential PET-MAD ranked its faces and endings, and with D3 chose the arrangement, and but for magnetic metals and some other magnets set the film's thinning and inner displacements and each slab's far face, which DFT holds as they are. r²SCAN+rVV10 in our DFT code (PAW, 480 eV, dipole correction) relaxed up to 6 Å on each side of the interface, and the same atoms of each slab alone, for up to three pairs of endings. The values are those of the pair with the highest work of separation less the cost of its two cuts, which is the potential's less what the bare slabs gain in DFT. Band edges are those of the unstrained bulk crystals in HSE06, plus any spin–orbit shift from r²SCAN in VASP, lined up by the atoms' potentials in each slab's middle, and followed to the interface along any field there.", "check_against_measurements": {"summary": "The valence offsets were compared with published measurements on 103 pairs, whatever face was measured, and the conduction offsets on 40, many of them derived from measured gaps. They were 0.91 and 0.93 eV off (root mean square). Half of the valence offsets were within 0.38 eV, but 19 missed by over 1 eV, and the worst by 3.9 eV. Sorted afterwards, those with a face that is said to be made neutral by a partly filled plane, or with a warning of a field, did no better than predicting no change, and those with a gap of over 6 eV were about 1.2 eV off. The work and the dipole are unchecked. About a fifth of the library was added after this comparison: most of its magnets, ordered alloys and semimetals, every crystal of over 24 atoms, and those with Pr, Nd or a noble gas.", "properties": {"valence offset": {"bar": "missed, with a mean error in a change of 0.92 eV, against a bar of 0.35 and 1.76 for predicting no change", "least_change_taken_as_resolved": "0.95 eV"}, "conduction offset": {"bar": "missed, with a mean error in a change of 0.70 eV, against a bar of 0.35 and 1.42 for predicting no change", "least_change_taken_as_resolved": "0.95 eV"}}}, "known_limit": "Our DFT code often warns that a k-mesh, which is shifted off Γ, lacks the crystal's symmetry. For 107 bulk crystals with that warning, the HSE06 gaps were within 0.1 eV of VASP's. Its effect on the slabs is untested.", "warnings": ["Only those faces of Y₂GeO₅ that have small cells were tried, so it may have one of lower energy.", "Nothing tests how far the two crystals would react in time, or whether this interface could be grown. Other faces, endings or oxygen contents can give very different values."], "caution": "Some of these results are doubtful; see the notes after them.", "substrate": {"formula": "SrNiF6", "space_group": "R-3m", "lattice_lengths_A": [7.042, 7.042, 6.602], "face": "(10-10)", "cells_in_the_ending": 1, "outer_planes_before_relaxing": "F, F₂ at 0.7 Å, SrNi at 1.4 Å, F₃ at 2.1 Å (the cut goes through a plane of F₃, and leaves it partly filled, with F)", "on_the_relaxed_bare_face": "each element's outermost atom lies at a depth of 0.0 Å for F, 1.4 Å for Ni and 1.6 Å for Sr", "hse06_gap_eV": 3.84, "r2scan_rvv10_gap_without_spin_orbit_coupling_eV": 2.03, "spin_orbit_coupling_included": true, "bare_ionisation_energy_eV": 10.9, "bare_electron_affinity_eV": 7.07}, "film": {"formula": "Y2GeO5", "space_group": "C2/c", "lattice_lengths_A": [14.874, 6.804, 10.409], "face": "(10-1)", "cells_in_the_ending": 1, "outer_planes_before_relaxing": "O₂, Y₂O₂ at 0.4 Å, Ge₂O₂ at 1.0 Å, Y₂O₂ at 1.9 Å", "on_the_relaxed_bare_face": "each element's outermost atom lies at a depth of 0.0 Å for O, 0.7 Å for Y and 0.9 Å for Ge", "note": "The lattice lengths are the unstrained crystal's, and the bare levels the strained film's.", "hse06_gap_eV": 5.86, "r2scan_rvv10_gap_without_spin_orbit_coupling_eV": 4.73, "spin_orbit_coupling_included": true, "bare_ionisation_energy_eV": 8.02, "bare_electron_affinity_eV": 2.16}, "fit": "1 cell of Y₂GeO₅(10-1) on 2 of SrNiF₆(10-10), with [010] along [1-210], in 93.0 Å² and 272 atoms; the film is strained by +3.5% and +2.5% in the plane and −1.8% along its normal", "values": {"valence_offset_eV": 2.46, "conduction_offset_eV": 4.49, "work_of_separation_J_per_m2": 0.94, "shortest_distance_across_A": 2.27, "interface_dipole_eV": -0.42, "alignment": "staggered (type II), with the lower conduction edge in SrNiF₆ and the higher valence edge in Y₂GeO₅"}, "standard_errors": {}, "definitions": {"valence_offset_eV": "The film's valence edge less the substrate's.", "conduction_offset_eV": "The film's conduction edge less the substrate's.", "work_of_separation_J_per_m2": "The energy to part the interface into two relaxed slabs, with the film still strained.", "shortest_distance_across_A": "The shortest distance between an atom of the substrate and one of the film.", "interface_dipole_eV": "How far joining raises the film's levels against the substrate's, from where a common vacuum level puts them."}, "search": ["the learned potential PET-MAD, with D3's dispersion, relaxed 32 placings, and has a work of separation of 1.27 J/m² for this one", "SrNiF₆ ends, before relaxing and in one cell of its face, in F, F₂ at 0.7 Å, SrNi at 1.4 Å, F₃ at 2.1 Å (the cut goes through a plane of F₃, and leaves it partly filled, with F)", "Y₂GeO₅ ends, before relaxing and in one cell of its face, in O₂, Y₂O₂ at 0.4 Å, Ge₂O₂ at 1.0 Å, Y₂O₂ at 1.9 Å"], "other_endings": [], "bonding": "shortest distance across 2.27 Å (Y–F, the film's atom first); contacts within 1.17 times their covalent radii and 0.7 Å of both atoms' shortest: Y–F 10.8 per nm² at 2.27–2.83 Å, O–Sr 4.3 per nm² at 2.59–2.78 Å", "structure": {"cell_A": [[0.0, 7.042, 0.0], [-13.203, 0.0, 0.0], [0.0, 0.0, 53.76]], "symbols": "F F F Sr Ni F F F F F F Sr Ni F F F F F F Sr Ni F F F F F F Sr Ni F F F F F F Sr Ni F F F F F F Sr Ni F F F F F F Sr Ni F F F F F F Sr Ni F F F F F F Sr Ni F F F F F F Sr Ni F F F F F F Sr Ni F F F F F F Sr Ni F F F F F F Sr Ni F F F F F F Sr Ni F F F F F F Sr Ni F F F F F F Sr Ni F F F F F F Sr Ni F F F F F F Sr Ni F F F O O O O Y Y O O Ge Ge Y Y O O O O O O O O Y Y Ge Ge O O Y Y O O O O O O O O Y Y O O Ge Ge Y Y O O O O O O O O Y Y Ge Ge O O Y Y O O O O O O O O Y Y O O Ge Ge Y Y O O O O O O O O Y Y Ge Ge O O Y Y O O O O O O O O Y Y O O Ge Ge Y Y O O O O O O O O Y Y Ge Ge O O Y Y O O O O", "substrate_atoms": 144, "positions_from_the_learned_potential_A": [[-2.29, 7.03, 7.45], [-0.08, 1.2, 8.09], [-0.07, 5.85, 8.1], [-4.48, 0.0, 9.04], [-1.15, 0.0, 8.8], [-6.67, 3.51, 9.52], [-2.21, 5.77, 9.53], [-2.21, 1.27, 9.52], [-4.48, 4.73, 10.06], [-4.48, 2.31, 10.07], [-0.09, 0.01, 10.25], [-2.17, 3.52, 10.95], [-5.52, 3.52, 10.86], [-4.39, 7.04, 11.58], [-6.53, 2.3, 11.64], [-6.53, 4.75, 11.63], [-2.25, 1.22, 12.25], [-2.24, 5.82, 12.26], [-4.38, 3.53, 12.24], [-6.62, 7.04, 12.96], [-3.3, 7.04, 12.98], [-2.17, 3.52, 13.6], [-4.37, 5.81, 13.69], [-4.37, 1.23, 13.69], [-0.03, 4.75, 14.3], [-0.03, 2.29, 14.3], [-2.23, 7.04, 14.4], [-4.4, 3.52, 15.01], [-1.1, 3.52, 15.01], [-6.57, 7.04, 15.63], [-2.17, 2.29, 15.72], [-2.17, 4.75, 15.72], [-4.43, 1.23, 16.34], [-4.43, 5.81, 16.34], [-0.03, 3.52, 16.43], [-2.2, 7.04, 17.05], [-5.5, 7.04, 17.05], [-4.37, 3.52, 17.66], [-6.57, 5.81, 17.75], [-6.57, 1.23, 17.75], [-2.23, 4.75, 18.37], [-2.23, 2.29, 18.37], [-4.43, 7.04, 18.46], [-6.6, 3.52, 19.08], [-3.3, 3.52, 19.08], [-2.17, 7.04, 19.69], [-4.37, 2.29, 19.79], [-4.37, 4.75, 19.79], [-0.03, 1.23, 20.4], [-0.03, 5.81, 20.4], [-2.22, 3.53, 20.5], [-4.42, 7.02, 21.01], [-1.11, 7.03, 21.12], [-6.72, 3.03, 22.12], [-2.21, 5.83, 21.85], [-2.18, 1.24, 21.78], [-4.64, 4.4, 22.27], [-4.5, 2.01, 22.8], [-0.02, 7.02, 22.55], [-2.32, 3.42, 22.99], [-5.52, 3.34, 23.37], [-4.27, 6.52, 23.76], [-6.3, 2.33, 24.68], [-6.58, 4.65, 23.97], [-2.12, 0.83, 24.29], [-2.16, 5.36, 24.61], [-4.28, 3.65, 24.63], [-6.4, 6.84, 25.17], [-3.17, 6.72, 25.13], [-4.28, 5.69, 26.14], [-4.18, 1.04, 25.67], [-1.99, 6.89, 26.52], [-8.89, 7.03, 7.45], [-6.68, 1.2, 8.09], [-6.67, 5.85, 8.1], [-11.08, 0.0, 9.04], [-7.75, 0.0, 8.8], [-0.06, 3.51, 9.52], [-8.81, 5.77, 9.53], [-8.81, 1.27, 9.52], [-11.08, 4.73, 10.06], [-11.08, 2.31, 10.07], [-6.69, 0.01, 10.25], [-8.77, 3.52, 10.95], [-12.12, 3.52, 10.86], [-10.99, 7.04, 11.58], [-13.13, 2.3, 11.64], [-13.14, 4.75, 11.63], [-8.85, 1.22, 12.25], [-8.84, 5.82, 12.26], [-10.98, 3.53, 12.24], [-0.01, 7.04, 12.96], [-9.91, 7.04, 12.98], [-8.78, 3.52, 13.6], [-10.98, 5.81, 13.69], [-10.98, 1.23, 13.69], [-6.63, 4.75, 14.3], [-6.63, 2.29, 14.3], [-8.83, 7.04, 14.4], [-11.0, 3.52, 15.01], [-7.7, 3.52, 15.01], [-13.18, 7.04, 15.63], [-8.78, 2.29, 15.72], [-8.78, 4.75, 15.72], [-11.03, 1.23, 16.34], [-11.03, 5.81, 16.34], [-6.63, 3.52, 16.43], [-8.8, 7.04, 17.05], [-12.1, 7.04, 17.05], [-10.98, 3.52, 17.66], [-13.18, 5.81, 17.75], [-13.18, 1.23, 17.75], [-8.83, 4.75, 18.37], [-8.83, 2.29, 18.37], [-11.03, 7.04, 18.46], [0.0, 3.52, 19.08], [-9.9, 3.52, 19.08], [-8.78, 7.04, 19.69], [-10.98, 2.29, 19.79], [-10.98, 4.75, 19.79], [-6.63, 1.23, 20.4], [-6.63, 5.81, 20.4], [-8.82, 3.51, 20.5], [-11.02, 0.02, 21.01], [-7.71, 0.01, 21.12], [-0.12, 4.02, 22.13], [-8.79, 5.8, 21.78], [-8.81, 1.21, 21.85], [-11.1, 5.04, 22.81], [-11.24, 2.64, 22.27], [-6.63, 0.02, 22.55], [-8.92, 3.62, 22.99], [-12.12, 3.7, 23.38], [-10.87, 0.53, 23.76], [-13.18, 2.4, 23.96], [-12.9, 4.72, 24.68], [-8.76, 1.69, 24.63], [-8.72, 6.22, 24.29], [-10.89, 3.38, 24.63], [-13.01, 0.21, 25.17], [-9.77, 0.32, 25.14], [-10.78, 6.0, 25.65], [-10.88, 1.35, 26.14], [-8.6, 0.14, 26.52], [-5.6, 6.84, 46.07], [-12.2, 0.22, 46.07], [-8.5, 5.9, 46.31], [-1.9, 1.16, 46.31], [-3.48, 6.88, 45.59], [-10.08, 0.18, 45.58], [-9.69, 2.27, 45.28], [-3.09, 4.8, 45.28], [-7.04, 6.17, 45.4], [-0.44, 0.89, 45.39], [-1.06, 4.42, 44.43], [-7.66, 2.64, 44.43], [-7.77, 0.35, 44.26], [-1.16, 6.71, 44.25], [-0.01, 2.35, 44.46], [-6.62, 4.71, 44.46], [-11.99, 4.72, 43.81], [-5.38, 2.35, 43.81], [-4.11, 6.76, 43.41], [-10.71, 0.3, 43.4], [-11.08, 2.63, 43.56], [-4.48, 4.43, 43.57], [-4.88, 1.14, 42.63], [-11.49, 5.92, 42.63], [-2.25, 4.52, 42.69], [-8.84, 2.54, 42.68], [-8.48, 0.02, 42.12], [-1.88, 0.0, 42.12], [-3.43, 1.71, 41.82], [-10.03, 5.34, 41.83], [-6.25, 0.7, 41.64], [-12.84, 6.37, 41.63], [-11.34, 2.82, 41.27], [-4.75, 4.22, 41.29], [-0.95, 1.88, 41.07], [-7.55, 5.21, 41.04], [-9.1, 3.49, 40.77], [-2.5, 3.56, 40.77], [-2.12, 5.97, 40.25], [-8.73, 1.08, 40.25], [-12.7, 2.41, 40.24], [-6.1, 4.62, 40.25], [-6.52, 0.9, 39.43], [-13.12, 6.13, 39.42], [-0.22, 3.82, 39.39], [-6.8, 3.22, 39.39], [-5.61, 5.83, 39.08], [-12.21, 1.2, 39.08], [-4.32, 1.22, 38.82], [-10.92, 5.85, 38.82], [-9.71, 3.23, 38.52], [-3.13, 3.83, 38.51], [-3.4, 6.14, 38.48], [-10.01, 0.92, 38.48], [-10.42, 4.63, 37.66], [-3.83, 2.42, 37.66], [-7.81, 1.08, 37.65], [-1.2, 5.96, 37.65], [-0.83, 3.55, 37.13], [-7.43, 3.49, 37.13], [-8.98, 5.16, 36.83], [-2.37, 1.83, 36.86], [-11.8, 4.22, 36.66], [-5.19, 2.88, 36.65], [-3.67, 6.34, 36.23], [-10.28, 0.65, 36.24], [-6.5, 5.4, 36.07], [-13.1, 1.69, 36.04], [-1.44, 7.01, 35.77], [-8.04, 0.04, 35.76], [-7.67, 2.45, 35.24], [-1.07, 4.6, 35.25], [-5.05, 5.93, 35.24], [-11.64, 1.1, 35.24], [-12.07, 4.43, 34.42], [-5.47, 2.61, 34.41], [-5.76, 0.3, 34.38], [-12.34, 6.74, 34.38], [-11.16, 2.31, 34.07], [-4.55, 4.72, 34.07], [-9.87, 4.74, 33.81], [-3.27, 2.33, 33.81], [-2.05, 6.75, 33.51], [-8.68, 0.3, 33.51], [-8.95, 2.62, 33.47], [-2.35, 4.44, 33.48], [-2.77, 1.11, 32.65], [-9.37, 5.95, 32.65], [-0.15, 4.6, 32.64], [-6.75, 2.44, 32.64], [-6.38, 0.03, 32.12], [-12.97, 7.01, 32.12], [-1.29, 1.69, 31.93], [-7.89, 5.35, 31.94], [-4.13, 0.74, 31.64], [-10.74, 6.31, 31.63], [-9.27, 2.82, 31.28], [-2.66, 4.24, 31.29], [-12.04, 1.84, 31.12], [-5.43, 5.2, 31.12], [-6.97, 3.54, 30.77], [-0.37, 3.51, 30.77], [-13.17, 6.03, 30.24], [-6.56, 1.01, 30.24], [-10.62, 2.4, 30.23], [-4.01, 4.65, 30.23], [-4.44, 1.01, 29.32], [-11.04, 6.04, 29.32], [-11.39, 3.78, 29.41], [-4.79, 3.28, 29.41], [-3.53, 5.95, 29.16], [-10.13, 1.11, 29.16], [-2.13, 1.25, 28.87], [-8.73, 5.8, 28.87], [-7.84, 3.12, 28.8], [-1.24, 3.93, 28.79], [-1.32, 6.14, 28.55], [-7.92, 0.91, 28.55], [-8.29, 4.49, 27.77], [-1.68, 2.56, 27.77], [-5.92, 1.3, 27.55], [-12.52, 5.75, 27.55], [-11.81, 3.82, 26.75], [-5.2, 3.23, 26.75], [-6.82, 4.82, 26.87], [-0.21, 2.22, 26.88], [-9.7, 3.95, 26.97], [-3.1, 3.1, 26.96]], "relaxed_positions_A": [[-2.29, 7.03, 7.45], [-0.08, 1.2, 8.09], [-0.07, 5.85, 8.1], [-4.48, 0.0, 9.04], [-1.15, 0.0, 8.8], [-6.67, 3.51, 9.52], [-2.21, 5.77, 9.53], [-2.21, 1.27, 9.52], [-4.48, 4.73, 10.06], [-4.48, 2.31, 10.07], [-0.09, 0.01, 10.25], [-2.17, 3.52, 10.95], [-5.52, 3.52, 10.86], [-4.39, 7.04, 11.58], [-6.53, 2.3, 11.64], [-6.53, 4.75, 11.63], [-2.25, 1.22, 12.25], [-2.24, 5.82, 12.26], [-4.38, 3.53, 12.24], [-6.62, 7.04, 12.96], [-3.3, 7.04, 12.98], [-2.17, 3.52, 13.6], [-4.37, 5.81, 13.69], [-4.37, 1.23, 13.69], [-0.03, 4.75, 14.3], [-0.03, 2.29, 14.3], [-2.23, 7.04, 14.4], [-4.4, 3.52, 15.01], [-1.1, 3.52, 15.01], [-6.57, 7.04, 15.63], [-2.17, 2.29, 15.72], [-2.17, 4.75, 15.72], [-4.43, 1.23, 16.34], [-4.43, 5.81, 16.34], [-0.03, 3.52, 16.43], [-2.2, 7.04, 17.05], [-5.5, 7.04, 17.05], [-4.37, 3.52, 17.66], [-6.57, 5.81, 17.75], [-6.57, 1.23, 17.75], [-2.23, 4.75, 18.37], [-2.23, 2.29, 18.37], [-4.43, 7.04, 18.46], [-6.6, 3.52, 19.08], [-3.3, 3.52, 19.08], [-2.17, 7.04, 19.69], [-4.37, 2.29, 19.79], [-4.37, 4.75, 19.79], [-0.03, 1.23, 20.4], [-0.03, 5.81, 20.4], [-2.22, 3.52, 20.49], [-4.41, 7.0, 21.1], [-1.1, 7.03, 21.11], [-6.69, 3.18, 22.02], [-2.2, 5.82, 21.82], [-2.18, 1.23, 21.78], [-4.52, 4.46, 22.33], [-4.49, 2.05, 22.71], [-0.03, 7.01, 22.53], [-2.26, 3.36, 23.11], [-5.5, 3.38, 23.33], [-4.3, 6.66, 23.74], [-6.37, 2.33, 24.51], [-6.53, 4.69, 23.94], [-2.13, 0.89, 24.32], [-2.18, 5.4, 24.48], [-4.3, 3.56, 24.65], [-6.41, 6.87, 25.21], [-3.18, 6.74, 25.11], [-4.29, 5.66, 26.03], [-4.17, 1.0, 25.78], [-1.99, 6.79, 26.46], [-8.89, 7.03, 7.45], [-6.68, 1.2, 8.09], [-6.67, 5.85, 8.1], [-11.08, 0.0, 9.04], [-7.75, 0.0, 8.8], [-0.06, 3.51, 9.52], [-8.81, 5.77, 9.53], [-8.81, 1.27, 9.52], [-11.08, 4.73, 10.06], [-11.08, 2.31, 10.07], [-6.69, 0.01, 10.25], [-8.77, 3.52, 10.95], [-12.12, 3.52, 10.86], [-10.99, 7.04, 11.58], [-13.13, 2.3, 11.64], [-13.14, 4.75, 11.63], [-8.85, 1.22, 12.25], [-8.84, 5.82, 12.26], [-10.98, 3.53, 12.24], [-0.01, 7.04, 12.96], [-9.91, 7.04, 12.98], [-8.78, 3.52, 13.6], [-10.98, 5.81, 13.69], [-10.98, 1.23, 13.69], [-6.63, 4.75, 14.3], [-6.63, 2.29, 14.3], [-8.83, 7.04, 14.4], [-11.0, 3.52, 15.01], [-7.7, 3.52, 15.01], [-13.18, 7.04, 15.63], [-8.78, 2.29, 15.72], [-8.78, 4.75, 15.72], [-11.03, 1.23, 16.34], [-11.03, 5.81, 16.34], [-6.63, 3.52, 16.43], [-8.8, 7.04, 17.05], [-12.1, 7.04, 17.05], [-10.98, 3.52, 17.66], [-13.18, 5.81, 17.75], [-13.18, 1.23, 17.75], [-8.83, 4.75, 18.37], [-8.83, 2.29, 18.37], [-11.03, 7.04, 18.46], [0.0, 3.52, 19.08], [-9.9, 3.52, 19.08], [-8.78, 7.04, 19.69], [-10.98, 2.29, 19.79], [-10.98, 4.75, 19.79], [-6.63, 1.23, 20.4], [-6.63, 5.81, 20.4], [-8.83, 3.52, 20.49], [-11.01, 0.05, 21.1], [-7.71, 0.01, 21.11], [-0.09, 3.87, 22.03], [-8.79, 5.82, 21.77], [-8.8, 1.22, 21.82], [-11.09, 5.0, 22.72], [-11.12, 2.59, 22.33], [-6.64, 0.03, 22.53], [-8.86, 3.68, 23.11], [-12.1, 3.67, 23.33], [-10.91, 0.39, 23.74], [-13.13, 2.35, 23.94], [-12.96, 4.71, 24.52], [-8.78, 1.65, 24.48], [-8.73, 6.15, 24.31], [-10.9, 3.48, 24.65], [-13.01, 0.17, 25.21], [-9.79, 0.31, 25.11], [-10.77, 6.04, 25.78], [-10.89, 1.38, 26.04], [-8.59, 0.25, 26.46], [-5.63, 6.84, 46.04], [-12.23, 0.22, 46.03], [-8.53, 5.9, 46.28], [-1.93, 1.16, 46.28], [-3.51, 6.88, 45.56], [-10.11, 0.18, 45.55], [-9.72, 2.27, 45.24], [-3.12, 4.8, 45.25], [-7.08, 6.17, 45.37], [-0.47, 0.89, 45.36], [-1.09, 4.42, 44.39], [-7.69, 2.64, 44.4], [-7.8, 0.35, 44.22], [-1.19, 6.71, 44.22], [-0.04, 2.35, 44.42], [-6.65, 4.71, 44.43], [-12.02, 4.72, 43.78], [-5.41, 2.34, 43.78], [-4.14, 6.76, 43.37], [-10.74, 0.3, 43.37], [-11.11, 2.63, 43.53], [-4.51, 4.43, 43.54], [-4.91, 1.14, 42.6], [-11.52, 5.92, 42.6], [-2.28, 4.52, 42.65], [-8.87, 2.54, 42.65], [-8.51, 0.01, 42.09], [-1.91, 0.0, 42.09], [-3.46, 1.7, 41.79], [-10.06, 5.34, 41.8], [-6.28, 0.7, 41.61], [-12.87, 6.37, 41.6], [-11.37, 2.82, 41.24], [-4.78, 4.22, 41.25], [-0.98, 1.88, 41.04], [-7.58, 5.21, 41.01], [-9.13, 3.49, 40.74], [-2.53, 3.56, 40.74], [-2.15, 5.97, 40.22], [-8.76, 1.08, 40.22], [-12.73, 2.41, 40.21], [-6.13, 4.62, 40.22], [-6.55, 0.9, 39.39], [-13.15, 6.13, 39.39], [-0.25, 3.82, 39.36], [-6.83, 3.22, 39.36], [-5.64, 5.83, 39.05], [-12.24, 1.2, 39.05], [-4.35, 1.21, 38.79], [-10.96, 5.85, 38.79], [-9.74, 3.23, 38.48], [-3.16, 3.82, 38.48], [-3.43, 6.14, 38.45], [-10.04, 0.92, 38.45], [-10.45, 4.63, 37.63], [-3.86, 2.42, 37.62], [-7.84, 1.08, 37.62], [-1.23, 5.96, 37.62], [-0.86, 3.55, 37.1], [-7.46, 3.49, 37.1], [-9.01, 5.16, 36.79], [-2.4, 1.83, 36.83], [-11.83, 4.22, 36.63], [-5.22, 2.88, 36.62], [-3.7, 6.34, 36.2], [-10.31, 0.65, 36.21], [-6.53, 5.4, 36.03], [-13.13, 1.69, 36.0], [-1.47, 7.01, 35.73], [-8.07, 0.04, 35.73], [-7.7, 2.45, 35.21], [-1.1, 4.6, 35.21], [-5.08, 5.93, 35.2], [-11.68, 1.1, 35.21], [-12.1, 4.42, 34.38], [-5.5, 2.61, 34.38], [-5.79, 0.3, 34.35], [-12.37, 6.74, 34.35], [-11.19, 2.31, 34.04], [-4.58, 4.72, 34.04], [-9.9, 4.74, 33.78], [-3.3, 2.33, 33.78], [-2.08, 6.75, 33.48], [-8.71, 0.3, 33.47], [-8.98, 2.62, 33.44], [-2.38, 4.44, 33.44], [-2.8, 1.11, 32.62], [-9.4, 5.94, 32.62], [-0.18, 4.6, 32.61], [-6.78, 2.44, 32.61], [-6.41, 0.03, 32.09], [-13.0, 7.01, 32.09], [-1.33, 1.66, 31.83], [-7.94, 5.38, 31.84], [-4.16, 0.73, 31.59], [-10.76, 6.31, 31.58], [-9.28, 2.83, 31.21], [-2.68, 4.22, 31.22], [-12.07, 1.86, 31.03], [-5.47, 5.19, 31.03], [-7.02, 3.54, 30.76], [-0.42, 3.5, 30.76], [-13.19, 6.02, 30.19], [-6.59, 1.03, 30.19], [-10.63, 2.4, 30.17], [-4.03, 4.64, 30.18], [-4.45, 0.97, 29.32], [-11.06, 6.08, 29.31], [-11.33, 3.77, 29.26], [-4.73, 3.27, 29.26], [-3.54, 5.93, 29.09], [-10.14, 1.12, 29.09], [-2.21, 1.25, 28.74], [-8.81, 5.8, 28.74], [-7.79, 3.15, 28.72], [-1.19, 3.9, 28.72], [-1.34, 6.12, 28.53], [-7.94, 0.92, 28.53], [-8.29, 4.49, 27.68], [-1.69, 2.56, 27.68], [-5.92, 1.32, 27.5], [-12.52, 5.73, 27.5], [-11.77, 3.74, 26.88], [-5.17, 3.31, 26.88], [-6.81, 4.88, 26.82], [-0.21, 2.16, 26.82], [-9.62, 3.83, 26.8], [-3.02, 3.22, 26.79]], "largest_force_eV_per_A": 0.056}, "notes_on_the_results": {"warnings": ["SrNiF₆'s bare levels, and so the dipole, are those of its partly filled plane, and may be far from a real surface's. So may the line-up, where the crystals hardly bond.", "The slab of Y₂GeO₅ carries a field, by which its levels are put 0.20 eV higher at the interface than in its middle. The values are less sure for that."]}, "run_times": ["structure search with the learned potential PET-MAD and D3 (272 atoms): 1,287 s on 16 vCPUs (AMD EPYC).", "r²SCAN+rVV10 potentials and edges of a bulk crystal in our DFT code, 2 runs (8 to 32 atoms): 7 to 24 s each on 16 vCPUs (AMD EPYC, Intel Xeon).", "HSE06 band edges of a bulk crystal in our DFT code (8 atoms): 7 s on 16 vCPUs (AMD EPYC).", "HSE06 band edges of a bulk crystal in our DFT code (32 atoms): 8 s on 60 vCPUs (AMD EPYC).", "r²SCAN+rVV10 relaxation of a slab in our DFT code, 3 runs (128 to 272 atoms): 90 to 1,104 s each on 16 vCPUs (AMD EPYC, Intel Xeon).", "r²SCAN+rVV10 single point of a slab in our DFT code (272 atoms): 233 s on 60 vCPUs (Intel Xeon).", "r²SCAN+rVV10 single point of a slab in our DFT code, 2 runs (128 to 144 atoms): 97 to 115 s each on 16 vCPUs (Intel Xeon)."]}